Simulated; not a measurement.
{"formula": "GdCo2SiC", "space_group": "Cmcm", "property": "orbital make-up of the electronic states", "method": {"name": "r²SCAN, with Löwdin's projections of the states", "program": "our DFT code", "known_error": "In our tests on 61 crystals, our DFT code and VASP agreed within 0.05 eV on a centre and 1 point on a share nine times in ten, but another choice of orbitals often changes a share by 10 to 60% of itself, and typically moves a centre by 0.1 eV, or by 0.3 for an early metal's d and 0.7 for a metal's p."}, "notes": ["Our DFT code projects the states on free atoms' orbitals, made orthogonal by Löwdin's method, and our own script averages over energy, so counts and shares are approximate.", "A shell's centre is the mean energy of the middle 80% of its filled states, over all its element's atoms, and its marks are the means around their 10% and 90% points. Its count includes its share of the bonds, so a formally empty shell has one too.", "r²SCAN puts Gd's filled 4f states about 3 eV too high, and its empty ones too low.", "Energies are from the Fermi level, and states are counted down to −12 eV, or −17 for Gd 5d, Si 3p and C 2p. A shell may have gaps between its marks, so its centre is a mean and needn't be a level. Weight in a distant band can pull a mark far out, and the centre too.", "Densities of states are of both spins, and are converged to about 5%, except beside narrow peaks and in dips. Those at the Fermi level are averaged over about 0.1 eV, so beside a steep edge they take in its tail.", "The rest of the states lies in shells that aren't named, such as most elements' outer s, or in no orbital, as between the atoms. Most metals' empty p shells aren't projected on, so their neighbours' counts and shares take in part of that weight.", "The d shell of Gd is wide enough to take in part of the neighbours' states, so its weight in the filled states and at the Fermi level can be too high.", "These states are calculated without spin–orbit coupling, which would split Gd 4f.", "The remaining notes are on the crystal's structure and ground state.", "r²SCAN can choose the wrong magnetic order in a metal."], "structure": {"cell": {"a": 3.745, "b": 10.427, "c": 6.684}, "sites": [["Gd", "4c", 0, 0.4469, 0.25], ["Co", "8f", 0, 0.1637, 0.0567], ["Si", "4c", 0, 0.7268, 0.25], ["C", "4a", 0, 0, 0]], "relaxed_in": "r²SCAN", "starting_structure": "a guess, made by putting other elements into another crystal's structure, and relaxing or resizing it with learned potentials"}, "values": {"filled_shells": {"Gd 5d": {"electrons_per_atom": 2.3, "centre_eV": null, "lower_mark_eV": null, "upper_mark_eV": -0.7}, "Gd 4f": {"electrons_per_atom": 7.1, "centre_eV": -4.64, "lower_mark_eV": -4.9, "upper_mark_eV": -4.4}, "Co 3d": {"electrons_per_atom": 7.9, "centre_eV": -2.33, "lower_mark_eV": -4.5, "upper_mark_eV": -0.8}, "Si 3p": {"electrons_per_atom": 2.9, "centre_eV": -3.69, "lower_mark_eV": -5.6, "upper_mark_eV": -1.5}, "C 2p": {"electrons_per_atom": 3.1, "centre_eV": -4.17, "lower_mark_eV": -5.5, "upper_mark_eV": -1.8}}, "states_at_the_fermi_level_per_eV_per_atom": 0.31, "mean_states_per_eV_per_atom_in_ranges_from_the_fermi_level": {"−1.5 to 0 eV": 0.82, "−0.3 to 0 eV": 0.33, "0 to 0.3 eV": 0.26, "0 to 1.5 eV": 0.58}, "shares_at_the_fermi_level_percent": {"Co 3d": 63, "Gd 5d": 12, "C 2p": 10, "Si 3p": 8, "Gd 4f": 1, "the rest": 6}, "states_at_the_fermi_level_per_eV_per_atom_of_its_element": {"Gd 5d": 0.18, "Gd 4f": 0.018, "Co 3d": 0.48, "Si 3p": 0.12, "C 2p": 0.16}}, "ground_state": {"method": "r²SCAN", "program": "our DFT code", "energy_above_hull_meV_per_atom": 0, "magnetic_order": "antiferromagnetic"}, "notes_on_the_results": {"notes": ["Part of Gd 5d lies far down, among the s bands, which pull its lower mark down to −10.0 eV, and can pull its centre too, which comes out at −3.65 eV, so neither is given as a value.", "Within 1.5 eV of the Fermi level the density of states, per eV and atom and averaged over about 0.1 eV, is highest (1.53) at −1.00 eV. It stays above half of that from −2.58 to −0.83 eV, which reaches beyond those 1.5 eV. Within 1.5 eV of the Fermi level it is lowest (0.26) at +0.15 eV."]}, "run_times": {"this_property": ["Our DFT code, r²SCAN single point with density of states (10 atoms, 600 k-points, 3,610-point k-mesh for the density of states, spin-polarised): 5.0 min on 16 vCPUs (Intel Xeon)."]}}